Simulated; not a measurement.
{"series": "Selective deposition: each precursor on a layer of IMe [1,3-dimethylimidazol-2-ylidene] on methylated amorphous SiO₂ (a model of SiOCH), with 2.8 Si–CH₃ and 1.4 OH per nm²", "what_changes": "the precursor", "about": "These values are gathered from the members' own records, and the series may have further members that aren't given here. A pair of members is compared in the methods that have both. The methods disagree on it if two put it in opposite orders, each by more than any stated margin, and it's otherwise too close to tell if one is within that margin. Signs are counted likewise. A percentage is null where the mean size is within the margin. Agreement between methods doesn't show that they're right.", "quantities": [{"quantity": "the whole precursor's adsorption energy on the full layer, in eV", "methods_and_checks": ["Plane-wave PAW DFT on slabs in the DFT code. Learned potentials proposed the structures, r²SCAN+rVV10 converged them, and any other method is a single point on those. Energies have no zero-point terms. Each member has the fastest of its searched reactions, by transition-state theory at 250 °C and 10 Pa, so the sort can change along the series. A product can fall back until its by-product leaves, or until a further step uses it up, which is assumed to take a second. An H atom that splits off an arriving molecule on a metal is assumed not to return. The layer is one packing in a small periodic cell, on an ideal slab, and a missing molecule repeats in every cell. A real layer has a range of gaps, and boundaries and dirt, and can spread aside to make room. A co-reactant can also change it, as by hydrolysing a silane's remaining ligands. So these numbers don't say whether a real film grows. No barrier in a layer has been checked against a measurement. Forty cases on layers were searched again, from another seed and with twice the effort. In r²SCAN+rVV10, 76 bound states moved by 0.06 eV on average (5% of the binding), and three were lower by 0.2 to 0.9 eV. 126 reactions' tops moved by 0.15 eV (13% of their mean distance from the gas's level): 12 were lower by 0.2 to 1.3 eV, and 14 higher by 0.2 to 1.0. So the fastest rate at 250 °C moved over a hundredfold on 17 of 75 faces. Both searches share their potentials and their rules for sites, and can miss the same path. These are calculated steps on ideal slabs, and no forecast of whether or where a film grows, even where the methods agree. A rule that we built on such steps called 22 of 50 published cases of selective deposition rightly (44%), where always saying “no selectivity” gets 25."], "members": [{"member": "Ru(EtCp)₂ [bis(ethylcyclopentadienyl)ruthenium]", "r²SCAN+rVV10": -0.9, "rev-vdW-DF2": -0.84, "optB88-vdW": -1.15, "HSE06-D3(BJ)": -0.99, "ωB97M-V": -0.98}, {"member": "RuO₄ [ruthenium tetroxide]", "r²SCAN+rVV10": -0.49, "rev-vdW-DF2": -0.35, "optB88-vdW": -0.53, "HSE06-D3(BJ)": -0.48}]}, {"quantity": "the energy of the fastest reaction's top on the full layer, from the reactants, in eV", "methods_and_checks": ["Plane-wave PAW DFT on slabs in the DFT code. Learned potentials proposed the structures, r²SCAN+rVV10 converged them, and any other method is a single point on those. Energies have no zero-point terms. Each member has the fastest of its searched reactions, by transition-state theory at 250 °C and 10 Pa, so the sort can change along the series. A product can fall back until its by-product leaves, or until a further step uses it up, which is assumed to take a second. An H atom that splits off an arriving molecule on a metal is assumed not to return. The layer is one packing in a small periodic cell, on an ideal slab, and a missing molecule repeats in every cell. A real layer has a range of gaps, and boundaries and dirt, and can spread aside to make room. A co-reactant can also change it, as by hydrolysing a silane's remaining ligands. So these numbers don't say whether a real film grows. No barrier in a layer has been checked against a measurement. Forty cases on layers were searched again, from another seed and with twice the effort. In r²SCAN+rVV10, 76 bound states moved by 0.06 eV on average (5% of the binding), and three were lower by 0.2 to 0.9 eV. 126 reactions' tops moved by 0.15 eV (13% of their mean distance from the gas's level): 12 were lower by 0.2 to 1.3 eV, and 14 higher by 0.2 to 1.0. So the fastest rate at 250 °C moved over a hundredfold on 17 of 75 faces. Both searches share their potentials and their rules for sites, and can miss the same path. These are calculated steps on ideal slabs, and no forecast of whether or where a film grows, even where the methods agree. A rule that we built on such steps called 22 of 50 published cases of selective deposition rightly (44%), where always saying “no selectivity” gets 25."], "members": [{"member": "Ru(EtCp)₂ [bis(ethylcyclopentadienyl)ruthenium]", "note": "O–H* + Ru(EtCp)₂ → O–Ru(EtCp)* + EtCpH.", "r²SCAN+rVV10": 1.39, "rev-vdW-DF2": 1.45, "optB88-vdW": 1.06, "HSE06-D3(BJ)": 1.59, "ωB97M-V": 1.65}, {"member": "RuO₄ [ruthenium tetroxide]", "note": "[C₅H₉N₂]* + RuO₄ → [C₅H₉N₂]O₂RuO₂*, where the inhibitor's group is in square brackets. Its product has a RuC₅H₉N₂O₄ with no bond to the face or the layer. Whether that would stay wasn't calculated.", "r²SCAN+rVV10": 0.22, "rev-vdW-DF2": 0.27, "optB88-vdW": 0.16, "HSE06-D3(BJ)": 0.16}]}]}